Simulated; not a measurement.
{"reaction": "Al(NH2)2Cl + NH3 → Al(NH2)3 + HCl", "what": "Protolysis in the gas: the NH2 of NH3 takes the place of Cl on Al, and that leaves with its H.", "about": "One reaction of two uncharged molecules in the gas. The first is a precursor for atomic layer or chemical vapour deposition, a fragment of one or the product of its earlier exchanges, and the other a co-reactant, etchant, by-product or radical that it may meet. Such reactions run where doses overlap, and are only analogues of those on a surface. The reaction was listed by rule, so the same pair may react faster in another way, and its molecules may never have been made. Each is taken as a monomer, though some, such as BH3 and many of Al's, dimerise. Formulas show which atoms are joined, and no multiple bonds.", "method": {"program": "PySCF 2.15.1, in Gaussian basis sets with density fitting. Elements beyond Kr have scalar-relativistic core potentials, and lighter ones no relativity.", "search": "The learned potential OrbMol-v2 searched each molecule's shapes, conformers and spins. It sought the path from random guesses with the bonds half made, and by drawing the free molecules together, and followed each saddle down on both sides. Isomers of one complex are taken to interconvert freely.", "structures": "The lowest few forms of each molecule and the lowest path's saddles were relaxed in ωB97X-D3(BJ), in def2-TZVP with def2-SVP on C and H. So were that path's intermediates, and the reactants' complex and the deepest one where the potential binds them by over 34 kJ/mol, in one whole spin. That functional also gave the harmonic vibrations (by finite differences), the dipoles, the Mayer bond orders and the Hirshfeld charges, whose free atoms are spherical, spin-restricted Hartree–Fock ones.", "energies": "Single points on those structures in def2-TZVPD, with no counterpoise correction. ωB97M-V is the main method, and each molecule has the spin that is lowest in it. Open shells are unrestricted, and so is a singlet saddle, pair's complex or molecule with a partly filled d shell, where ωB97X-D3(BJ) finds that lower. Those states were tested for stability only in that functional, from which the others start. The d⁰ molecules of Cr, Ru and Os were tested too, unless a doubt says otherwise, but are taken as open shells only where all four functionals prefer that by 8 kJ/mol or more, since exact exchange favours it. Other singlet molecules are restricted and untested. r²SCAN has no exact exchange, and usually puts barriers too low. Spin–orbit coupling is left out, but for the levels of free O, OH and halogen atoms, which are from separate first-order PBE0 runs in our DFT code.", "CCSD(T)": "On restricted Hartree–Fock orbitals with a frozen core, in def2-TZVPP, plus MP2's change on going to def2-QZVPP. It isn't extrapolated to a complete basis. Transition metals' outer s and p shells, and the d shells of Ga to Br and In to I, are correlated in these valence bases with no counterpoise correction, which overbinds their saddles and complexes (by up to 26 kJ/mol, or 39%, in a few tests in MP2).", "thermal_terms": "Ideal gases at 1 bar, of rigid rotors with unscaled harmonic vibrations, each in one conformer. The entropy of modes under about 100 cm⁻¹ is damped by Grimme's formula. All the methods share these terms.", "rates": "Transition-state theory from the free reactants over each saddle, with Eckart's tunnelling. That is in series with their meeting, as hard spheres 5 Å across, and with the products' parting, by detailed balance with such a meeting (or for a single product, with its falling apart at kT/h). They're forward rates, in the limit of high pressure, with any complex in a steady state. An error of 10 kJ/mol changes one eightfold at 300 °C. The shared entropies' error can be tenfold too, and isn't in the spread."}, "known_errors": ["Against measurements on small molecules, ωB97M-V missed three of our five marks. Its reaction enthalpies are off by 7 kJ/mol on average (8%) in 27 cases with no transition metal, which passed, and by 20 (24%) in 14 with one, which missed. Its 16 rates of abstraction are off threefold on average, which passed. Its 12 other rates are off twentyfold, and their changes between like cases by 106%, which missed. The worst are its only two of transition metals: Ti(NMe2)4 with NH3 is ten million times too slow, for no known reason, and Fe(CO)4 with H2, which changes spin, 20,000 times too fast. Its 20 activation energies are off by 7 kJ/mol (42%), which missed. In that order CCSD(T), which lacks that Ti case, is off by 6%, 16%, elevenfold, eightfold and 21%. Four more cases have no calculated rate. Nearly all the rates are of silanes and germanes, and none is of Mo, W, Ru, Rh or Ir, nor of an exchange between centres, a silylation, an addition to an oxo or a transfer of O.", "In 47 random cases with a rate, most of them small, a separate search from other random starts gave one over ten times higher in 1 (2%), by 300,000 times, and over ten times lower in 2.", "DFT refines only the potential's lowest saddle for a stage, unless that fails. "], "molecules": {"Al(NH2)2Cl": {"spin": "singlet", "reacting_bonds": ["Al–Cl 2.10 Å, order 1.15"], "charges_e": ["Al +0.58"], "dipole_D": 2.52, "symmetry_number": 2}, "NH3": {"spin": "singlet", "reacting_bonds": ["H–N 1.01 Å, order 1.00"], "dipole_D": 1.7, "symmetry_number": 3}, "Al(NH2)3": {"spin": "singlet", "reacting_bonds": ["Al–N 1.77 Å, order 1.17"], "charges_e": ["Al +0.60"], "dipole_D": 0.0, "symmetry_number": 6}, "HCl": {"spin": "singlet", "reacting_bonds": ["H–Cl 1.28 Å, order 0.99"], "dipole_D": 1.26, "symmetry_number": 1}}, "reaction_enthalpy_at_298_K_kJ_mol": {"ωB97M-V": 79.1, "PW6B95-D3(BJ)": 81.9, "PBE0-D3(BJ)": 82.5, "r²SCAN-D4": 82.4, "CCSD(T)": 78.9, "range": "3.6 kJ/mol, 4% of their mean size", "signs": "agree"}, "of_which_zero_point_kJ_mol": -11.6, "reaction_entropy_at_298_K_J_mol_K": -2.8, "ωB97M-V_reaction_free_energy_at_1_bar_kJ_mol": {"100 °C": 80.3, "200 °C": 80.6, "300 °C": 80.8, "400 °C": 80.8}, "paths": [{"whole_spin": "singlet", "tries": 76, "path": "The lowest found. A lower one may exist.", "stages": [{"no_barrier": "On the potential the free products can fall together into the reactants' complex with no barrier. ωB97X-D3(BJ) single points at 18 places on that approach, from +0 to -212 kJ/mol over those molecules in their lowest spins, show none over 4 kJ/mol, though one between two of them wouldn't show, and that functional and basis tend to bind more than ωB97M-V does."}], "lowest_complexes_found": [{"what": "the reactants' complex", "enthalpy_over_the_free_reactants_at_298_K_kJ_mol": {"ωB97M-V": -100.8, "PW6B95-D3(BJ)": -98.7, "PBE0-D3(BJ)": -103.5, "r²SCAN-D4": -103.1, "range": "4.8 kJ/mol, 5% of their mean size", "signs": "agree"}, "entropy_at_298_K_J_mol_K": -120.5, "parting": ["Al–Cl 2.15 Å, order 1.05", "H–N 1.02 Å, order 0.96"], "forming": ["Al–N 2.03 Å, order 0.55", "H–Cl 3.14 Å, order 0.00"], "charge_on_the_first_reactants_atoms_e": -0.32}]}], "rates": {"no_saddle": "The methods enter only by the reaction's free energy, so their agreement says nothing of the rate's error.", "°C": [100, 200, 300, 400], "log10_rate_constant_cm3_per_molecule_and_s": {"ωB97M-V": [-20.6, -18.2, -16.6, -15.5], "PW6B95-D3(BJ)": [-21.0, -18.5, -16.9, -15.7], "PBE0-D3(BJ)": [-21.1, -18.6, -16.9, -15.8], "r²SCAN-D4": [-21.1, -18.6, -16.9, -15.7], "CCSD(T)": [-20.6, -18.2, -16.6, -15.5], "range": [0.5, 0.4, 0.3, 0.3]}, "ωB97M-V_log10_chance_per_collision": [-11.4, -9.0, -7.5, -6.4], "ωB97M-V_limited_at_300_°C_by": "the products' parting, so this is only a ceiling, and the need to line up can make the real rate far lower"}, "run_times": ["search over shapes, conformers and spins, with the learned potential OrbMol-v2, 4 runs (2 to 10 atoms): 10 to 38 s each on 4 vCPUs (AMD EPYC).", "ωB97X-D3(BJ) relaxations and vibrations, and single points in four functionals, in PySCF, 2 runs (8 to 10 atoms): 91 to 119 s each on 8 vCPUs (AMD EPYC).", "ωB97X-D3(BJ) relaxations and vibrations, and single points in four functionals, in PySCF, 2 runs (2 to 4 atoms): 8 to 16 s each on 4 vCPUs (AMD EPYC).", "search for a reaction's path, with the learned potential OrbMol-v2 (12 atoms): 324 s on 16 vCPUs (AMD EPYC).", "ωB97X-D3(BJ) single points along a path, in PySCF (12 atoms): 352 s on 8 vCPUs (AMD EPYC).", "ωB97X-D3(BJ) relaxation of a complex, its vibrations, and single points in four functionals, in PySCF (12 atoms): 416 s on 8 vCPUs (AMD EPYC).", "CCSD(T) in a triple-zeta basis, and MP2 in that and a quadruple-zeta one, in PySCF, 2 runs (8 to 10 atoms): 64 to 206 s each on 8 vCPUs (AMD EPYC, Intel Xeon).", "CCSD(T) in a triple-zeta basis, and MP2 in that and a quadruple-zeta one, in PySCF, 2 runs (2 to 4 atoms): 4 to 8 s each on 4 vCPUs (AMD EPYC)."]}